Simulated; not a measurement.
{"material": "amorphous Ge₂₀Te₈₀", "family": "chalcogenide glasses", "design": {"Ge": 20, "As": 0, "Sb": 0, "Si": 0, "Ga": 0, "chalcogens": {"Te": 100}}, "nominal_atomic_percent": {"Ge": 20, "Te": 80.0}, "method": "One small cell of this glass, which a learned potential quenched from the melt. r²SCAN-D3 in the DFT code relaxed the atoms without spin, in a cell whose volume the potential had set, and HSE06 was run on the result. A gap lies between a cell's highest filled and lowest empty levels at Γ. The gap without tail states leaves about four orbitals per hundred atoms out of each band. The formation energy is from the elements' crystals, with no correction. The quench is many orders of magnitude faster than any real melt's, and the glass has no hydrogen or pores, so a deposited film may be denser or lighter. This composition may crystallise or unmix when it is really melted. In tests r²SCAN-D3 lowered the potential's resting cells by 20 to 75 meV/atom, so the potential's structures are approximate.", "check_against_measurements": "None of these values has been checked against measurements.", "atoms_in_the_cell": {"Ge": 16, "Te": 64}, "shows_crystalline_order": false, "formation_energy_ev_per_atom": 0.058, "r2scan_gap_ev": 0.636, "r2scan_gap_without_tail_states_ev": 1.043, "hse06_gap_ev": 0.941, "hse06_gap_without_tail_states_ev": 1.391, "relaxation": {"converged": true, "steps": 25, "energy_change_ev": -3.302, "largest_force_left_ev_per_angstrom": 0.041}, "structure_from_the_learned_potential": {"cubic_cell_side_angstrom": 14.225, "positions_angstrom": {"Ge": [[10.596, 1.066, 0.707], [0.152, 1.506, 14.046], [3.198, 0.118, 1.977], [12.9, 12.21, 13.567], [12.673, 6.743, 10.882], [8.424, 3.022, 12.04], [2.105, 6.897, 12.053], [6.342, 10.044, 6.651], [5.584, 5.266, 11.463], [5.181, 11.406, 9.918], [6.512, 0.815, 14.147], [8.942, 12.45, 7.796], [6.515, 14.196, 5.139], [13.741, 3.791, 8.081], [11.205, 8.964, 13.844], [2.762, 13.425, 7.76]], "Te": [[7.341, 6.557, 2.676], [5.894, 2.666, 11.441], [7.213, 12.009, 11.504], [3.063, 1.338, 9.278], [7.466, 9.407, 12.525], [4.577, 8.219, 7.252], [3.867, 0.145, 13.659], [8.402, 9.932, 8.246], [12.272, 2.998, 0.203], [11.098, 7.34, 8.888], [1.648, 4.692, 6.831], [3.467, 6.436, 4.625], [10.428, 7.783, 4.992], [8.405, 6.573, 6.512], [7.189, 10.252, 4.226], [14.065, 11.974, 5.571], [5.229, 12.449, 7.238], [4.466, 1.906, 3.436], [11.105, 6.509, 12.988], [9.301, 0.613, 12.655], [8.867, 9.489, 0.69], [1.756, 13.986, 5.416], [10.873, 0.744, 4.719], [5.331, 11.318, 0.812], [12.529, 9.461, 7.793], [13.174, 8.986, 1.403], [6.239, 3.052, 1.429], [0.628, 0.526, 2.182], [11.375, 12.582, 8.698], [0.743, 5.313, 13.673], [3.749, 2.863, 7.103], [7.225, 4.742, 4.803], [10.379, 6.314, 2.692], [7.245, 13.139, 1.684], [3.572, 11.902, 2.865], [11.659, 4.433, 6.627], [2.926, 11.935, 11.154], [9.456, 4.141, 9.919], [7.338, 1.859, 6.894], [3.579, 8.376, 13.605], [11.533, 12.955, 1.45], [8.53, 4.477, 14.195], [11.482, 10.729, 11.949], [3.331, 5.522, 10.198], [2.283, 2.89, 13.434], [0.673, 10.763, 0.213], [13.78, 1.203, 8.129], [8.981, 12.661, 5.103], [13.522, 5.829, 3.144], [13.709, 4.353, 10.626], [12.852, 3.352, 4.382], [11.165, 1.126, 9.052], [5.132, 8.745, 9.935], [5.068, 8.296, 3.229], [13.856, 14.111, 12.076], [1.341, 9.781, 4.847], [0.388, 8.491, 10.939], [5.352, 6.286, 13.886], [2.011, 5.475, 2.397], [0.271, 7.879, 6.581], [7.636, 6.265, 10.164], [9.181, 1.852, 2.834], [1.396, 11.534, 8.914], [7.659, 0.181, 9.124]]}}, "structure_relaxed_by_dft": {"cubic_cell_side_angstrom": 14.225, "positions_angstrom": {"Ge": [[10.672, 1.064, 0.648], [0.131, 1.608, 14.192], [3.043, 0.13, 1.972], [13.04, 12.298, 13.468], [12.583, 6.592, 10.798], [8.588, 3.183, 12.238], [1.918, 6.748, 12.019], [6.307, 10.018, 6.872], [5.374, 5.051, 11.482], [4.959, 11.222, 10.307], [6.42, 0.882, 14.052], [9.018, 12.428, 7.809], [5.809, 13.388, 4.162], [13.711, 3.819, 8.06], [11.364, 9.062, 13.71], [2.811, 13.255, 7.804]], "Te": [[7.005, 6.727, 2.372], [6.111, 2.55, 11.534], [7.036, 11.969, 11.742], [3.48, 1.047, 9.365], [7.819, 9.314, 12.365], [4.533, 8.194, 7.119], [3.739, 0.314, 13.717], [8.369, 9.978, 8.485], [12.288, 3.14, 0.426], [11.036, 7.021, 8.725], [1.651, 4.662, 6.993], [3.536, 6.003, 4.666], [10.67, 8.577, 3.947], [8.996, 7.382, 5.874], [6.992, 10.533, 4.428], [14.153, 12.169, 5.519], [5.351, 12.322, 7.844], [4.364, 1.769, 3.449], [10.979, 6.641, 12.843], [9.717, 0.829, 12.422], [8.996, 9.432, 0.602], [2.074, 13.965, 5.412], [10.487, 0.939, 5.215], [5.3, 11.196, 0.813], [12.287, 9.299, 7.759], [13.312, 9.046, 1.276], [6.179, 3.102, 1.428], [0.463, 0.179, 2.123], [11.446, 12.664, 8.78], [0.529, 5.398, 13.775], [4.209, 2.674, 7.276], [8.019, 5.271, 4.449], [11.629, 6.393, 2.64], [7.273, 13.148, 1.804], [3.711, 11.948, 2.957], [11.685, 4.566, 6.517], [2.743, 12.388, 11.192], [9.282, 4.384, 10.017], [7.049, 1.881, 6.795], [3.676, 8.263, 13.244], [11.532, 12.929, 1.305], [8.628, 4.399, 0.264], [11.571, 10.876, 11.858], [3.122, 5.264, 10.17], [2.239, 3.051, 13.699], [0.804, 10.824, 0.01], [13.895, 1.24, 8.242], [9.178, 12.331, 5.189], [13.917, 5.675, 4.165], [13.409, 4.132, 10.637], [12.556, 2.796, 4.546], [11.106, 1.191, 8.489], [4.472, 8.615, 9.986], [4.899, 8.132, 3.53], [13.924, 0.074, 12.099], [0.66, 9.648, 4.688], [0.285, 8.347, 10.782], [4.906, 5.85, 13.972], [1.866, 5.846, 2.408], [0.624, 8.409, 7.149], [7.305, 6.338, 10.213], [9.087, 1.415, 2.732], [1.28, 11.551, 8.982], [7.913, 0.451, 8.933]]}}, "run_times": ["a learned potential's quench at 0.5 K/ps in LAMMPS, 4 melts to a run, 4 runs (400 atoms): 4,425 to 6,934 s each on 4 vCPUs (AMD EPYC, Intel Xeon).", "a learned potential's quench of 6 small cells in LAMMPS (80 atoms): 239 s on 4 vCPUs (AMD EPYC).", "r²SCAN-D3 relaxation, 6 runs (80 atoms): 156 to 658 s each on 16 vCPUs (AMD EPYC, Intel Xeon).", "r²SCAN-D3 single point, 6 runs (80 atoms): 8 to 53 s each on 16 vCPUs (AMD EPYC, Intel Xeon).", "HSE06 single point, 6 runs (80 atoms): 32 to 57 s each on 16 vCPUs (AMD EPYC, Intel Xeon)."]}